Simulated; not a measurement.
{"formula": "K3CmBr6", "space_group": "P2_1/c", "property": "magnetic ordering temperature, exchange couplings and magnons", "method": {"name": "r²SCAN+rVV10 fit to collinear orders' energies, with a classical Monte Carlo", "program": "The DFT code and UppASD 6.0.2", "known_error": "Our tests had too few crystals with such spins to give its error."}, "notes": ["These values belong to the calculated collinear order, which may well not be the real one, and another order would have others.", "The couplings are from the energies of collinear orders, with the relaxed crystal held. 13 runs were made, in cells of up to 40 atoms. The k-meshes have 8 to 18 points.", "The remaining notes are on the crystal's structure and ground state.", "Nearly all the compounds of Cm from which the hull is built are copies of like elements' compounds, so a missing competing phase is likelier than usual.", "The gap of a halide in r²SCAN+rVV10 is typically 25 to 35% too narrow, by our tests.", "With spin–orbit coupling a gap in r²SCAN+rVV10 is usually too narrow, so it needn't be nearer the real one than the gap without.", "r²SCAN+rVV10 can choose the wrong magnetic order, or give one to a crystal that really has none."], "caution": "Some of these results are doubtful; see the notes after them.", "structure": {"cell": {"a": 7.57, "b": 8.396, "c": 13.164, "beta": 122.65}, "sites": [["K", "2a", 0, 0, 0], ["K", "4e", 0.205, 0.0943, 0.7447], ["Cm", "2d", 0.5, 0, 0.5], ["Br", "4e", 0.1308, 0.1712, 0.4403], ["Br", "4e", 0.2669, 0.7084, 0.4239], ["Br", "4e", 0.4071, 0.057, 0.2624]], "relaxed_in": "r²SCAN+rVV10", "starting_structure": "a guess, made by putting other elements into another crystal's structure, with its cell estimated from like compounds, by learned potentials and a fit to DFT's volumes"}, "values": {"curie_temperature_K": null}, "ground_state": {"method": "r²SCAN+rVV10", "program": "dft", "energy_above_hull_meV_per_atom": 31, "magnetic_order": "ferromagnetic", "kind_of_order_is_decided_in_this_method": false}, "notes_on_the_results": {"notes": ["The fit is too poor for any of the figures below to be given as a value. Such a misfit comes from couplings of more than two spins, from orbitals that are filled differently in different orders, or from longer couplings than could be fitted.", "They are fitted to E = −Σ J e·e over pairs of unit vectors, so a positive J favours parallel spins. There are 4 couplings, out to 8.4 Å, which take in those of longer bonds. Of the couplings, 3 are too small to tell from none, and taken as none. The fit misses the energies by 0.01 meV per spin, where those energies span 0.02 meV per spin. The spins are Cm 7.0 μB, by the orders' net moments. Spin–orbit coupling is left out, and the functional describes the f moments of Cm badly, so what follows may be far from the truth.", "No coupling reaches 0.01 meV, so its spins are as good as free, and there are no values.", "The remaining notes are on the crystal's structure and ground state.", "The magnetic order is undecided, since the lowest states are too close to rank with confidence. The spins lie 7.6 Å or more apart and hardly couple, so they would be paramagnetic at all but the lowest temperatures.", "The gap depends on the order: in r²SCAN+rVV10 and on the same k-points, another state, with opposed spins and no net moment, has a gap that is 0.12 eV wider."]}, "run_times": {"this_property": ["r²SCAN+rVV10 single point, 13 runs (spin-polarised): from 44 s (20 atoms, 18 k-points) to 4.0 min (40 atoms, 8 k-points) on 16 vCPUs (Intel Xeon), summing to 25 min."]}}